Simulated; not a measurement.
{"film": "amorphous In–Zn oxide (In:Zn = 5:1)", "defect": "one F in place of an O", "series": "F atoms in place of O in amorphous In–Zn oxide (In:Zn = 5:1), from site to site", "method": "Plane-wave PAW DFT in our DFT code, at the one k-point (¼, ¼, ¼) and at the film's own fixed lattice. r²SCAN found the structures, with the middle of a smooth cutoff at 330 eV in the searches and then at 540 eV. HSE06, DD-PBE0 and HISS are single points at those structures, at 510 eV. DD-PBE0 has 1/ε∞ = 0.244 of exact exchange, by the film's calculated ε∞, and HISS is a double range-separated hybrid. An even number of electrons was relaxed without spin, and then tested for a lower magnetic state in r²SCAN, but not in the hybrids. \"HSE06, relaxed\" is no single point, but has each structure converged again in HSE06. At each charge DFT relaxed starting structures about the site. Where a first round of those gave a form of the wanted sort, with an even number of electrons, a learned potential proposed more. The lowest form of that sort was taken, which needn't be the lowest in the cell. Where hops were searched, it then settled, step by step, into any lower minimum that it reaches with its charge kept, either over less than 0.2 eV or, if that minimum is no hop away, by a way no higher than its lowest hop. The film wasn't annealed about it. At +1 it's the ion F⁻ at the chosen O's site, or within 2.5 Å of it. At −1, r²SCAN searched for a form that traps two further electrons on metals, of which one lies within 4.2 Å of that site or of the ion. Where there is none, or the level (+1/−1) lies over the conduction edge, it's a shallow donor as far as this search shows, and any such trap is at most metastable. Its starts had the ion at or beside its site, so that form and level are for an ion that has had no time to diffuse away. Parting into a neutral vacancy and a distant ion is often lower, and is estimated apart, where both were calculated. That adds the vacancy's formation energy to that of the added ion that is its cell's lowest in r²SCAN, with no interaction or barrier. Charge 0 wasn't searched, since all three traps of one electron that we tested gave it to the band in a larger cell. A hop moves the defect by over 1.5 Å, or changes which anions are bonded to each other. It keeps its charge all the way, and in r²SCAN has a barrier back of at least 0.15 eV. Ways on which the charge leaves for a band weren't aimed at, and don't count. A move of under 2.5 Å counts only if the ion both loses a metal and gains one. Changing places with an O was hardly searched. A hop may only cross the void that it's in, and leaving that can take several times as much, so the lowest doesn't show how mobile it is. Its hops were aimed at places between the film's atoms. Most leave its own site vacant, though an O may move in. Those by way of a second vacancy, which may be far lower, weren't searched. A hop's barrier is r²SCAN's highest saddle over the start, with no zero-point energy or correction for images. Where it has several, those within 0.1 eV of that one were tested too, and some lower ones, as where its prefactor is large. Its rate adds the waiting time over any of them that lengthens the wait by a quarter or more in some method. An untested one may still be the slowest. A rate is along that one way, and counts no time in any minimum but the start. A hop's end may fall further. A single hop may be undone, so these aren't the activation energies of diffusion. Climbing-image nudged elastic bands (NEBs) ran towards the likeliest neighbouring minima. A saddle was sought at each hump, and any that converged was relaxed down both sides, until saddles, or NEBs with no hump, joined the two ends, or a few rounds had run. The lowest hops found are given, with each sort of end in turn. Rates are from harmonic transition-state theory with quantum modes and no thermal expansion, times Skodje and Truhlar's tunnelling factor for a parabolic barrier. A prefactor is one saddle's rate divided by exp(−barrier/kT), so it includes the zero-point energy, which the barrier leaves out. Every method's rate has r²SCAN's prefactor, in which any other mode within 15 cm⁻¹ of zero counts as 15. The modes are the whole cell's, at the lower cutoff. Structures and charges are r²SCAN's. A way that was still unjoined after a few rounds of NEBs was dropped, unless those put it under every joined hop, in which case more were run. In, Ga and Zn count as bonded to O, F or N within 2.65, 2.35 and 2.5 Å, and to Cl within 0.35 more. Two anions are bonded within 2.1 Å, or 2.3 with Cl. A metal's count of O leaves out an added O₂. Its bond to O is broken or made if it passes that length by 0.15 Å on both sides.", "film's_making": "The film is modelled by 7 cubic, periodic and stoichiometric cells of 174 atoms, with no surface and no hydrogen of their own. A learned potential cooled each from a melt, at 30 K/ps from 1,900 to 700 K, at no pressure. Most compositions were cooled more slowly, but those like this one then tend to crystallise. 1 more of this film's cells was dropped for beginning to crystallise. r²SCAN relaxed the cells to zero pressure, though a cube keeps a shear stress of about 1 GPa, and aged them: it put a vacancy (neutral, and +2) or a proton at each O, or a hydride beside each metal atom, relaxed, undid that and relaxed again, and kept any form that was over 0.04 eV lower with no O–O or metal–metal bond. A wider search can still find lower ones. A sputtered or ALD film isn't made so, and its structure may differ.", "known_errors": "At 14 sites of seven such defects in two compositions, r²SCAN's search was repeated with about twice the starts and paths. Two, of F and Cl in an O's place, found lower starts and hadn't ended. Of the others' 14 lowest barriers, eight stayed within 0.05 eV, and six fell, by 3 to 23%, so a lower hop is often missed. Converged again in cells four times as large, in r²SCAN at the lower cutoff, 13 barriers moved by 0.06 eV (root mean square; 4% of their mean), and one of them by about 20%. Another, which moves 26 atoms, didn't converge there. At the same structures, 94 r²SCAN barriers, none of them O₂'s, differed in VASP by 0.05 eV (root mean square; 4% of their mean), and the oxide ion's by 9%. Against the RPA at the same structures, 131 barriers of F, Cl, N₂ and the oxide ion differed by 8% in r²SCAN, 4% in HSE06, 5% in DD-PBE0 and 14% in HISS (root mean squares, over their mean of 1.3 eV). These defects' prefactors weren't tested, and nor was the harmonic approximation.", "lab_check": "We know of no measured barrier or rate that is surely this defect's, so these values are unchecked.", "cell": {"atoms": "In60 Zn12 O102", "side_Å": 13.24, "film's_density_g/cm³": 6.63}, "site": "cell 6, site 100 (In2Zn), an O that was chosen at random, apart from its cell's others", "charges": [{"charge": "+1", "start": {"it_is": "a fluoride ion", "its_anions": [{"atom": "F", "its_metals_(and_how_many_O_each_has)": "Zn at 1.97 Å (3 O), In at 2.21 Å (5 O), In at 2.53 Å (5 O)", "Bader_charge_e": -0.8}]}, "search": "18 relaxations at neighbouring places, 19 NEBs and 16 saddles, some of which may be the same", "hops": [{"hop": "F moves to another place", "its_move_Å": 2.26, "its_metals": {"kept": "none", "lost": "In2Zn", "gained": "In2"}, "from_its_site_at_the_start_and_the_end_Å": [0.1, 2.2], "an_O_ends_within_1_Å_of_where_it_was": false, "saddles_on_the_way": 3, "film's_change": {"furthest_move": "F by 2.26 Å", "move_over_0.5_Å": "1 F, 6 O and 2 In", "bonds_broken": "5 In–O", "bonds_made": "7 In–O and 1 Zn–O"}, "saddle": {"its_unstable_mode_moves_most": "F", "its_anions": [{"atom": "F", "its_metals_(and_how_many_O_each_has)": "Zn at 2.08 Å (3 O), In at 2.45 Å (4 O)", "Bader_charge_e": -0.81}], "atoms_within_3.5_Å_of_the_moving_F_xyz": "F 0.00 0.00 0.00; Zn -0.09 0.20 -2.07; In 1.83 -1.10 1.20; O -0.29 -1.77 -1.98; In -1.59 -2.30 -0.36; O 2.44 -0.52 -1.42; O 2.57 0.85 1.00; In -2.65 1.29 -0.20; O -2.21 0.83 1.90; In 1.83 2.49 -0.42; O -1.83 1.24 -2.23; O -2.97 -0.73 -0.77; O 0.42 -1.15 2.92; Zn -0.95 2.38 1.93; O 0.80 2.98 1.42; Zn 1.72 -2.26 -2.00", "imaginary_wavenumber_cm⁻¹": 104}, "end": {"it_is": "a fluoride ion", "its_anions": [{"atom": "F", "its_metals_(and_how_many_O_each_has)": "In at 2.10 Å (4 O), In at 2.20 Å (5 O)", "Bader_charge_e": -0.79}]}, "end_over_the_start_eV": {"r²SCAN": 0.93, "HSE06": 1.01, "DD-PBE0": 1.01, "HISS": 1.15, "HSE06, relaxed": 1.0}, "barrier_eV": {"r²SCAN": 1.19, "HSE06": 1.32, "DD-PBE0": 1.32, "HISS": 1.54, "HSE06, relaxed": 1.31}, "barrier's_range_across_methods": {"eV": 0.35, "percent_of_their_mean": 26}, "zero-point_change_eV": -0.04, "rates": {"100 °C": {"prefactor_THz": 13.0, "log10_of_the_rate_per_second": {"r²SCAN": -3.0, "HSE06": -4.7, "DD-PBE0": -4.7, "HISS": -7.7, "HSE06, relaxed": -4.6}, "range_in_decades": 4.7}, "250 °C": {"prefactor_THz": 11.0, "log10_of_the_rate_per_second": {"r²SCAN": 1.6, "HSE06": 0.4, "DD-PBE0": 0.4, "HISS": -1.8, "HSE06, relaxed": 0.4}, "range_in_decades": 3.4}, "400 °C": {"prefactor_THz": 10.0, "log10_of_the_rate_per_second": {"r²SCAN": 4.1, "HSE06": 3.2, "DD-PBE0": 3.2, "HISS": 1.5, "HSE06, relaxed": 3.2}, "range_in_decades": 2.6}}}], "barriers_of_the_other_hops_that_were_found,_in_r²SCAN_at_the_lower_cutoff_eV": [2.14, 2.78, 3.38]}], "note_on_the_runs": "A run of rough relaxations has up to four, with the time of all and the steps of the longest.", "run_times": ["rough r²SCAN relaxations of a search, in our DFT code, 5 runs (174 atoms): 279 to 844 s each on 4 vCPUs (AMD EPYC).", "rough r²SCAN bands, with their saddles and descents, in our DFT code, 19 runs (174 atoms): 218 to 4,779 s each on 4 vCPUs (AMD EPYC, AMD EPYC 9755, Intel Xeon).", "r²SCAN saddle search and single point, in our DFT code (174 atoms): 357 s on 8 vCPUs (AMD EPYC 9755).", "single points in HSE06, DD-PBE0, HISS, with the search for lower states, in our DFT code, 2 runs (174 atoms): 39 to 40 s each on one H100.", "HSE06 saddle search and single point, in our DFT code (174 atoms): 30 s on one H100.", "r²SCAN relaxation and single point, in our DFT code (174 atoms): 264 s on 8 vCPUs (AMD EPYC).", "HSE06 relaxation and single point, in our DFT code (174 atoms): 23 s on one H100.", "the whole cell's rough r²SCAN force constants, by finite differences, in our DFT code, 2 runs (174 atoms): 211 s each on one H100."]}